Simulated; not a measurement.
{"formula": "TiNbSn", "space_group": "P6_3/mmc", "property": "orbital make-up of the electronic states", "method": {"name": "r²SCAN, with Löwdin's projections of the states", "program": "our DFT code", "known_error": "In our tests on 61 crystals, our DFT code and VASP agreed within 0.05 eV on a centre and 1 point on a share nine times in ten, but another choice of orbitals often changes a share by 10 to 60% of itself, and typically moves a centre by 0.1 eV, or by 0.3 for an early metal's d and 0.7 for a metal's p."}, "notes": ["Our DFT code projects the states on free atoms' orbitals, made orthogonal by Löwdin's method, and our own script averages over energy, so counts and shares are approximate.", "A shell's centre is the mean energy of the middle 80% of its filled states, over all its element's atoms, and its marks are the means around their 10% and 90% points. Its count includes its share of the bonds, so a formally empty shell has one too.", "Energies are from the Fermi level, and states are counted down to −17 eV. A shell may have gaps between its marks, so its centre is a mean and needn't be a level. Weight in a distant band can pull a mark far out, and the centre too.", "Densities of states are of both spins, and are converged to about 5%, except beside narrow peaks and in dips. Those at the Fermi level are averaged over about 0.1 eV, so beside a steep edge they take in its tail.", "The rest of the states lies in shells that aren't named, such as most elements' outer s, or in no orbital, as between the atoms. Most metals' empty p shells aren't projected on, so their neighbours' counts and shares take in part of that weight.", "These states are calculated without spin–orbit coupling, which would split Sn 5p."], "structure": {"cell": {"a": 4.756, "c": 5.635}, "sites": [["Ti", "2c", "1/3", "2/3", 0.25], ["Nb", "2a", 0, 0, 0], ["Sn", "2d", "1/3", "2/3", 0.75]], "relaxed_in": "r²SCAN", "starting_structure": "a guess, made by putting other elements into another crystal's structure, and relaxing or resizing it with learned potentials"}, "values": {"filled_shells": {"Ti 3d": {"electrons_per_atom": 2.9, "centre_eV": -1.82, "lower_mark_eV": -4.5, "upper_mark_eV": -0.3}, "Nb 4d": {"electrons_per_atom": 4.4, "centre_eV": -1.97, "lower_mark_eV": -4.8, "upper_mark_eV": -0.5}, "Sn 5s": {"electrons_per_atom": 1.3, "centre_eV": -8.54, "lower_mark_eV": -9.5, "upper_mark_eV": -6.1}, "Sn 5p": {"electrons_per_atom": 3.0, "centre_eV": -3.39, "lower_mark_eV": -5.2, "upper_mark_eV": -1.7}}, "states_at_the_fermi_level_per_eV_per_atom": 0.85, "mean_states_per_eV_per_atom_in_ranges_from_the_fermi_level": {"−1.5 to 0 eV": 0.81, "−0.3 to 0 eV": 0.82, "0 to 0.3 eV": 0.67, "0 to 1.5 eV": 1.01}, "shares_at_the_fermi_level_percent": {"Ti 3d": 49, "Nb 4d": 39, "Sn 5p": 5, "Sn 5s": 1, "the rest": 6}, "states_at_the_fermi_level_per_eV_per_atom_of_its_element": {"Ti 3d": 1.25, "Nb 4d": 1.01, "Sn 5s": 0.019, "Sn 5p": 0.14}}, "ground_state": {"method": "r²SCAN", "program": "our DFT code", "energy_above_hull_meV_per_atom": 14, "magnetic_order": "none"}, "notes_on_the_results": {"notes": ["Within 1.5 eV of the Fermi level the density of states, per eV and atom and averaged over about 0.1 eV, is highest (1.45) at +1.00 eV. Within 1.5 eV of the Fermi level it is lowest (0.33) at −0.55 eV."]}, "run_times": {"this_property": ["Our DFT code, r²SCAN single point with density of states (6 atoms, 567 k-points, 3,072-point k-mesh for the density of states): 26 s on 4 vCPUs (AMD EPYC)."]}}